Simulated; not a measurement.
{"formula": "Rb2Sc3F11", "space_group": "P2_1/m", "property": "Bader charges", "method": {"name": "r²SCAN, with Bader's analysis of the density", "program": "our DFT code", "known_error": "In our tests on over 100 crystals, our DFT code's and VASP's mean charges of an element differed by 0.01 e in the median, and by about 0.3 e at most, in perchlorates, where our DFT code's match a calculation with all the electrons."}, "notes": ["A Bader charge is not an oxidation state: in a salt it's usually smaller, and in an alloy it also counts how the atoms share the space.", "Our own script averages the atoms' charges, and gives any maximum of the density on a bond between two like atoms of a non-metal or metalloid to those atoms.", "The remaining notes are on the crystal's structure and ground state.", "The gap of a halide in r²SCAN is typically 25 to 35% too narrow, by our tests."], "values": {"mean_charges_e": {"Rb": 0.92, "Sc": 2.26, "F": -0.79}, "mean_basin_volumes_Å3": {"Rb": 25.7, "Sc": 8.0, "F": 15.2}}, "structure": {"cell": {"a": 6.538, "b": 8.014, "c": 9.816, "beta": 108.62}, "sites": [["Rb", "2e", 0.3889, 0.25, 0.8157], ["Rb", "2e", 0.5769, 0.25, 0.2026], ["Sc", "2a", 0, 0, 0], ["Sc", "4f", 0.2194, 0.5018, 0.4368], ["F", "2e", 0.0842, 0.25, 0.0233], ["F", "2e", 0.2154, 0.25, 0.4178], ["F", "2e", 0.7643, 0.25, 0.5284], ["F", "4f", 0.1155, 0.5303, 0.2168], ["F", "4f", 0.1171, 0.0121, 0.62], ["F", "4f", 0.2891, 0.5449, 0.9875], ["F", "4f", 0.4976, 0.018, 0.6195]], "relaxed_in": "r²SCAN", "starting_structure": "a guess, made by putting other elements into another crystal's structure, and relaxing or resizing it with learned potentials"}, "ground_state": {"method": "r²SCAN", "program": "our DFT code", "energy_above_hull_meV_per_atom": 5, "magnetic_order": "none"}, "run_times": {"this_property": ["Our DFT code, r²SCAN single point with Bader charges (32 atoms, 72 k-points): 15 s on 16 vCPUs (Intel Xeon)."]}}